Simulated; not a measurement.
{"material": "R-3m CaGa₂As₂(10-14) on Fm-3m AgCl(100)", "family": "junctions of semiconductors and insulators", "design": {"substrate": "AgCl", "film": "CaGa2As2", "fit": 1}, "method": "One abrupt interface between two stoichiometric slabs in vacuum, at 0 K, with the film strained to the substrate. Indices are on the axes of each space group's standard setting. Each crystal was relaxed beforehand in r²SCAN+rVV10 in VASP. The learned potential PET-MAD ranked its faces and endings, and with D3 chose the arrangement, and but for magnetic metals and some other magnets set the film's thinning and inner displacements and each slab's far face, which DFT holds as they are. r²SCAN+rVV10 in our DFT code (PAW, 480 eV, dipole correction) relaxed up to 6 Å on each side of the interface, and the same atoms of each slab alone, for up to three pairs of endings. The values are those of the pair with the highest work of separation less the cost of its two cuts, which is the potential's less what the bare slabs gain in DFT. Band edges are those of the unstrained bulk crystals in HSE06, plus any spin–orbit shift from r²SCAN in VASP, lined up by the atoms' potentials in each slab's middle, and followed to the interface along any field there.", "check_against_measurements": {"summary": "The valence offsets were compared with published measurements on 103 pairs, whatever face was measured, and the conduction offsets on 40, many of them derived from measured gaps. They were 0.91 and 0.93 eV off (root mean square). Half of the valence offsets were within 0.38 eV, but 19 missed by over 1 eV, and the worst by 3.9 eV. Sorted afterwards, those with a face that is said to be made neutral by a partly filled plane, or with a warning of a field, did no better than predicting no change, and those with a gap of over 6 eV were about 1.2 eV off. The work and the dipole are unchecked. About a fifth of the library was added after this comparison: most of its magnets, ordered alloys and semimetals, every crystal of over 24 atoms, and those with Pr, Nd or a noble gas.", "properties": {"valence offset": {"bar": "missed, with a mean error in a change of 0.92 eV, against a bar of 0.35 and 1.76 for predicting no change", "least_change_taken_as_resolved": "0.95 eV"}, "conduction offset": {"bar": "missed, with a mean error in a change of 0.70 eV, against a bar of 0.35 and 1.42 for predicting no change", "least_change_taken_as_resolved": "0.95 eV"}}}, "known_limit": "Our DFT code often warns that a k-mesh, which is shifted off Γ, lacks the crystal's symmetry. For 107 bulk crystals with that warning, the HSE06 gaps were within 0.1 eV of VASP's. Its effect on the slabs is untested.", "warnings": ["Nothing tests how far the two crystals would react in time, or whether this interface could be grown. Other faces, endings or oxygen contents can give very different values."], "caution": "Some of these results are doubtful; see the notes after them.", "substrate": {"formula": "AgCl", "space_group": "Fm-3m", "lattice_lengths_A": [5.502, 5.502, 5.502], "face": "(100)", "cells_in_the_ending": 1, "outer_planes_before_relaxing": "AgCl, AgCl at 2.8 Å", "on_the_relaxed_bare_face": "each element's outermost atom lies at a depth of 0.0 Å for Cl and 0.4 Å for Ag", "hse06_gap_eV": 2.36, "r2scan_rvv10_gap_without_spin_orbit_coupling_eV": 1.42, "spin_orbit_coupling_included": true, "bare_ionisation_energy_eV": 6.35, "bare_electron_affinity_eV": 3.99}, "film": {"formula": "CaGa2As2", "space_group": "R-3m", "lattice_lengths_A": [3.976, 3.976, 24.89], "face": "(10-14)", "cells_in_the_ending": 1, "outer_planes_before_relaxing": "Ga, CaAs₂ at 0.6 Å, Ga at 1.2 Å", "on_the_relaxed_bare_face": "each element's outermost atom lies at a depth of 0.0 Å for As, 0.1 Å for Ga and 0.1 Å for Ca", "note": "The lattice lengths are the unstrained crystal's, and the bare levels the strained film's.", "hse06_gap_eV": 0.4, "r2scan_rvv10_gap_without_spin_orbit_coupling_eV": 0.18, "spin_orbit_coupling_included": true, "bare_ionisation_energy_eV": 3.24, "bare_electron_affinity_eV": 2.84}, "fit": "2 cells of CaGa₂As₂(10-14) on 5 of AgCl(100), with [1-210] along [011], in 75.7 Å² and 160 atoms; the film is strained by +2.6% and −2.1% in the plane and +0.0% along its normal", "values": {"valence_offset_eV": 2.72, "conduction_offset_eV": 0.76, "work_of_separation_J_per_m2": 0.91, "shortest_distance_across_A": 2.56, "interface_dipole_eV": -0.39, "alignment": "a broken gap (type III), with the lower conduction edge in AgCl and the higher valence edge in CaGa₂As₂"}, "standard_errors": {"valence_offset_eV": 0.2, "conduction_offset_eV": 0.2, "interface_dipole_eV": 0.2}, "definitions": {"valence_offset_eV": "The film's valence edge less the substrate's.", "conduction_offset_eV": "The film's conduction edge less the substrate's.", "work_of_separation_J_per_m2": "The energy to part the interface into two relaxed slabs, with the film still strained.", "shortest_distance_across_A": "The shortest distance between an atom of the substrate and one of the film.", "interface_dipole_eV": "How far joining raises the film's levels against the substrate's, from where a common vacuum level puts them.", "standard_errors": "Rough allowances for tied endings, a field in a slab, charge in r²SCAN's bands or a semimetal's gap on the k-mesh. They aren't statistical, and leave out the method's own error."}, "search": ["the learned potential PET-MAD, with D3's dispersion, relaxed 32 placings, and has a work of separation of 0.93 J/m² for this one", "AgCl ends, before relaxing and in one cell of its face, in AgCl, AgCl at 2.8 Å", "CaGa₂As₂ ends, before relaxing and in one cell of its face, in Ga, CaAs₂ at 0.6 Å, Ga at 1.2 Å"], "other_endings": [], "bonding": "shortest distance across 2.56 Å (As–Ag, the film's atom first); contacts within 1.17 times their covalent radii and 0.7 Å of both atoms' shortest: As–Ag 5.3 per nm² at 2.56–2.75 Å, Ga–Cl 2.6 per nm² at 2.59–2.62 Å, Ca–Cl 2.6 per nm² at 2.77–2.79 Å, Ca–Ag 2.6 per nm² at 3.35–3.36 Å", "structure": {"cell_A": [[3.891, 0.0, 0.0], [0.0, 19.453, 0.0], [0.0, 0.0, 57.6]], "symbols": "Ag Cl Ag Cl Ag Cl Ag Cl Ag Cl Ag Cl Ag Cl Ag Cl Ag Cl Ag Cl Ag Cl Ag Cl Ag Cl Ag Cl Ag Cl Ag Cl Ag Cl Ag Cl Ag Cl Ag Cl Ag Cl Ag Cl Ag Cl Ag Cl Ag Cl Ag Cl Ag Cl Ag Cl Ag Cl Ag Cl Ag Cl Ag Cl Ag Cl Ag Cl Ag Cl Ag Cl Ag Cl Ag Cl Ag Cl Ag Cl Ga As Ca As Ga Ga As Ca As Ga Ga As Ca As Ga Ga As Ca As Ga Ga As Ca As Ga Ga As Ca As Ga Ga As Ca As Ga Ga As Ca As Ga Ga As Ca As Ga Ga As Ca As Ga Ga As Ca As Ga Ga As Ca As Ga Ga As Ca As Ga Ga As Ca As Ga Ga As Ca As Ga Ga As Ca As Ga", "substrate_atoms": 80, "positions_from_the_learned_potential_A": [[1.95, 1.97, 7.32], [0.01, 0.03, 7.11], [0.02, 0.02, 9.89], [1.97, 1.97, 10.02], [1.95, 1.95, 12.74], [0.0, 0.0, 12.74], [0.0, 0.0, 15.49], [1.95, 1.95, 15.49], [1.95, 1.95, 18.24], [0.0, 0.0, 18.24], [0.0, 0.0, 20.99], [1.95, 1.95, 20.99], [2.11, 1.52, 23.7], [0.15, 19.12, 24.19], [0.16, 19.12, 26.86], [2.09, 1.88, 26.65], [1.95, 5.86, 7.32], [0.01, 3.92, 7.11], [0.02, 3.91, 9.89], [1.97, 5.86, 10.02], [1.95, 5.84, 12.74], [0.0, 3.89, 12.74], [0.0, 3.89, 15.49], [1.95, 5.84, 15.49], [1.95, 5.84, 18.24], [0.0, 3.89, 18.24], [0.0, 3.89, 20.99], [1.95, 5.84, 20.99], [2.14, 5.48, 23.66], [0.14, 3.51, 23.85], [0.16, 3.9, 26.5], [2.1, 5.89, 26.5], [1.95, 9.75, 7.32], [0.01, 7.81, 7.11], [0.02, 7.8, 9.89], [1.97, 9.75, 10.02], [1.95, 9.73, 12.74], [0.0, 7.78, 12.74], [0.0, 7.78, 15.49], [1.95, 9.73, 15.49], [1.95, 9.73, 18.24], [0.0, 7.78, 18.24], [0.0, 7.78, 20.99], [1.95, 9.73, 20.99], [2.19, 9.25, 23.47], [0.2, 7.35, 23.8], [0.16, 7.8, 26.92], [2.11, 9.45, 26.06], [1.95, 13.64, 7.32], [0.01, 11.7, 7.11], [0.02, 11.69, 9.89], [1.97, 13.64, 10.02], [1.95, 13.62, 12.74], [0.0, 11.67, 12.74], [0.0, 11.67, 15.49], [1.95, 13.62, 15.49], [1.95, 13.62, 18.24], [0.0, 11.67, 18.24], [0.0, 11.67, 20.99], [1.95, 13.62, 20.99], [2.13, 13.26, 23.65], [0.17, 11.42, 23.66], [0.16, 11.12, 26.42], [2.09, 12.95, 26.48], [1.95, 17.53, 7.32], [0.01, 15.59, 7.11], [0.02, 15.58, 9.89], [1.97, 17.53, 10.02], [1.95, 17.51, 12.74], [0.0, 15.56, 12.74], [0.0, 15.56, 15.49], [1.95, 17.51, 15.49], [1.95, 17.51, 18.24], [0.0, 15.56, 18.24], [0.0, 15.56, 20.99], [1.95, 17.51, 20.99], [2.12, 17.15, 23.67], [0.15, 15.23, 23.9], [0.15, 15.03, 26.72], [2.09, 16.86, 26.52], [0.14, 12.64, 50.47], [2.09, 11.14, 50.49], [0.14, 8.84, 50.33], [2.09, 16.4, 50.39], [0.15, 15.02, 49.85], [2.09, 10.89, 47.91], [0.15, 9.4, 47.42], [2.09, 7.09, 47.39], [0.15, 14.54, 47.3], [2.1, 13.06, 46.8], [0.15, 9.15, 44.92], [2.09, 7.66, 44.42], [0.15, 15.1, 44.36], [2.1, 12.82, 44.3], [0.15, 11.33, 43.8], [2.09, 7.43, 41.9], [0.15, 15.68, 41.41], [2.09, 13.39, 41.35], [0.15, 11.11, 41.29], [2.1, 9.62, 40.79], [0.15, 15.45, 38.89], [2.09, 13.97, 38.4], [0.15, 11.68, 38.33], [2.1, 9.4, 38.27], [0.15, 7.91, 37.78], [2.09, 13.74, 35.88], [0.15, 12.26, 35.38], [2.09, 9.97, 35.32], [0.15, 7.69, 35.26], [2.1, 15.93, 34.77], [0.15, 12.02, 32.85], [2.1, 10.54, 32.34], [0.15, 8.22, 32.29], [2.1, 15.71, 32.25], [0.15, 14.24, 31.79], [2.1, 10.17, 29.8], [0.15, 8.7, 29.37], [2.09, 16.35, 29.18], [0.15, 14.01, 29.27], [2.09, 12.51, 28.99], [0.14, 2.91, 50.47], [2.09, 1.42, 50.49], [0.14, 18.57, 50.33], [2.09, 6.67, 50.39], [0.15, 5.3, 49.85], [2.09, 1.16, 47.91], [0.15, 19.13, 47.42], [2.09, 16.82, 47.39], [0.15, 4.81, 47.3], [2.1, 3.34, 46.8], [0.15, 18.87, 44.92], [2.09, 17.39, 44.42], [0.15, 5.38, 44.36], [2.1, 3.09, 44.3], [0.15, 1.61, 43.8], [2.09, 17.16, 41.9], [0.15, 5.95, 41.41], [2.09, 3.67, 41.35], [0.15, 1.38, 41.29], [2.1, 19.35, 40.79], [0.15, 5.72, 38.89], [2.09, 4.24, 38.4], [0.15, 1.96, 38.33], [2.1, 19.12, 38.27], [0.15, 17.64, 37.78], [2.09, 4.01, 35.88], [0.15, 2.53, 35.38], [2.09, 0.24, 35.32], [0.15, 17.41, 35.26], [2.1, 6.2, 34.77], [0.15, 2.28, 32.9], [2.1, 0.79, 32.49], [0.15, 17.97, 32.3], [2.1, 5.92, 32.24], [0.15, 4.44, 31.76], [2.09, 0.44, 30.04], [0.15, 18.55, 29.37], [2.1, 6.4, 29.19], [0.15, 4.14, 29.23], [2.1, 2.63, 29.08]], "relaxed_positions_A": [[1.95, 1.97, 7.32], [0.01, 0.03, 7.11], [0.02, 0.02, 9.89], [1.97, 1.97, 10.02], [1.95, 1.95, 12.74], [0.0, 0.0, 12.74], [0.0, 0.0, 15.49], [1.95, 1.95, 15.49], [1.95, 1.95, 18.24], [0.0, 0.0, 18.24], [0.0, 0.0, 20.99], [1.95, 1.95, 20.99], [2.08, 1.63, 23.78], [0.13, 19.19, 24.12], [0.15, 19.22, 26.88], [2.09, 1.92, 26.59], [1.95, 5.86, 7.32], [0.01, 3.92, 7.11], [0.02, 3.91, 9.89], [1.97, 5.86, 10.02], [1.95, 5.84, 12.74], [0.0, 3.89, 12.74], [0.0, 3.89, 15.49], [1.95, 5.84, 15.49], [1.95, 5.84, 18.24], [0.0, 3.89, 18.24], [0.0, 3.89, 20.99], [1.95, 5.84, 20.99], [2.09, 5.56, 23.71], [0.12, 3.59, 23.8], [0.15, 3.95, 26.51], [2.09, 5.94, 26.47], [1.95, 9.75, 7.32], [0.01, 7.81, 7.11], [0.02, 7.8, 9.89], [1.97, 9.75, 10.02], [1.95, 9.73, 12.74], [0.0, 7.78, 12.74], [0.0, 7.78, 15.49], [1.95, 9.73, 15.49], [1.95, 9.73, 18.24], [0.0, 7.78, 18.24], [0.0, 7.78, 20.99], [1.95, 9.73, 20.99], [2.13, 9.37, 23.52], [0.15, 7.42, 23.7], [0.14, 7.84, 27.01], [2.09, 9.47, 26.07], [1.95, 13.64, 7.32], [0.01, 11.7, 7.11], [0.02, 11.69, 9.89], [1.97, 13.64, 10.02], [1.95, 13.62, 12.74], [0.0, 11.67, 12.74], [0.0, 11.67, 15.49], [1.95, 13.62, 15.49], [1.95, 13.62, 18.24], [0.0, 11.67, 18.24], [0.0, 11.67, 20.99], [1.95, 13.62, 20.99], [2.08, 13.37, 23.7], [0.14, 11.5, 23.64], [0.14, 11.15, 26.44], [2.09, 12.97, 26.46], [1.95, 17.53, 7.32], [0.01, 15.59, 7.11], [0.02, 15.58, 9.89], [1.97, 17.53, 10.02], [1.95, 17.51, 12.74], [0.0, 15.56, 12.74], [0.0, 15.56, 15.49], [1.95, 17.51, 15.49], [1.95, 17.51, 18.24], [0.0, 15.56, 18.24], [0.0, 15.56, 20.99], [1.95, 17.51, 20.99], [2.08, 17.23, 23.76], [0.12, 15.3, 23.8], [0.14, 15.04, 26.8], [2.09, 16.82, 26.5], [0.14, 12.65, 50.49], [2.09, 11.15, 50.5], [0.14, 8.85, 50.34], [2.09, 16.41, 50.4], [0.15, 15.03, 49.86], [2.09, 10.9, 47.92], [0.15, 9.41, 47.43], [2.09, 7.1, 47.41], [0.15, 14.55, 47.32], [2.1, 13.07, 46.81], [0.15, 9.16, 44.93], [2.09, 7.67, 44.43], [0.15, 15.11, 44.37], [2.09, 12.83, 44.31], [0.15, 11.34, 43.82], [2.09, 7.45, 41.92], [0.15, 15.69, 41.42], [2.09, 13.4, 41.36], [0.15, 11.12, 41.3], [2.09, 9.63, 40.8], [0.15, 15.46, 38.9], [2.09, 13.98, 38.41], [0.15, 11.69, 38.35], [2.09, 9.41, 38.29], [0.15, 7.92, 37.79], [2.09, 13.75, 35.89], [0.15, 12.27, 35.4], [2.09, 9.98, 35.34], [0.15, 7.7, 35.28], [2.09, 15.94, 34.78], [0.15, 12.03, 32.87], [2.09, 10.56, 32.34], [0.15, 8.23, 32.32], [2.09, 15.73, 32.25], [0.15, 14.25, 31.81], [2.09, 10.15, 29.8], [0.15, 8.69, 29.42], [2.09, 16.31, 29.22], [0.15, 13.96, 29.29], [2.09, 12.49, 29.0], [0.14, 2.92, 50.49], [2.09, 1.43, 50.5], [0.14, 18.58, 50.34], [2.09, 6.68, 50.4], [0.15, 5.31, 49.86], [2.09, 1.17, 47.92], [0.15, 19.14, 47.43], [2.09, 16.83, 47.41], [0.15, 4.82, 47.32], [2.1, 3.35, 46.81], [0.15, 18.88, 44.93], [2.09, 17.4, 44.43], [0.15, 5.39, 44.37], [2.09, 3.1, 44.31], [0.15, 1.62, 43.82], [2.09, 17.17, 41.92], [0.15, 5.96, 41.42], [2.09, 3.68, 41.36], [0.15, 1.39, 41.3], [2.09, 19.36, 40.8], [0.15, 5.74, 38.9], [2.09, 4.25, 38.41], [0.15, 1.97, 38.35], [2.09, 19.13, 38.29], [0.15, 17.65, 37.79], [2.09, 4.03, 35.89], [0.15, 2.54, 35.4], [2.09, 0.26, 35.34], [0.15, 17.42, 35.28], [2.09, 6.21, 34.78], [0.15, 2.28, 32.91], [2.09, 0.79, 32.48], [0.15, 17.99, 32.31], [2.09, 5.93, 32.25], [0.15, 4.45, 31.8], [2.09, 0.41, 30.01], [0.15, 18.52, 29.35], [2.09, 6.4, 29.22], [0.15, 4.12, 29.25], [2.09, 2.63, 29.12]], "largest_force_eV_per_A": 0.022}, "notes_on_the_results": {"warnings": ["In r²SCAN's narrower gaps the two crystals' bands overlap, so charge that passes between them may make the offsets too small."]}, "run_times": ["structure search with the learned potential PET-MAD and D3 (160 atoms): 340 s on 16 vCPUs (AMD EPYC).", "r²SCAN+rVV10 potentials and edges of a bulk crystal in our DFT code, 2 runs (2 to 5 atoms): 6 to 7 s each on 16 vCPUs (AMD EPYC, Intel Xeon).", "HSE06 band edges of a bulk crystal in our DFT code, 2 runs (2 to 5 atoms): 9 to 18 s each on 16 vCPUs (AMD EPYC, Intel Xeon).", "r²SCAN+rVV10 relaxation of a slab in our DFT code, 3 runs (80 to 160 atoms): 98 to 1,990 s each on 16 vCPUs (AMD EPYC, Intel Xeon).", "r²SCAN+rVV10 single point of a slab in our DFT code, 3 runs (80 to 160 atoms): 66 to 482 s each on 16 vCPUs (AMD EPYC, Intel Xeon)."]}